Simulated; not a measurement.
{"series": "B at the Σ3 (110) twist boundary of bcc metals", "what_changes": "the host", "about": "These values are gathered from the members' own records, and the series may have further members that aren't given here. A pair of members is compared in the methods that have both. The methods disagree on it if two put it in opposite orders, each by more than any stated margin, and it's otherwise too close to tell if one is within that margin. Signs are counted likewise. A percentage is null where the mean size is within the margin. Agreement between methods doesn't show that they're right.", "quantities": [{"quantity": "segregation energy, in eV: the guest's lowest form at the boundary less its lowest in the bulk, so negative where it's bound", "methods_and_checks": ["r²SCAN relaxations, from a learned potential's search, with the other methods as single points on those structures, scaled to their own lattices. They're at 0 K, with one guest in a small periodic cell. In our tests on 14 cases in metals, twice the area moved the lowest segregation energy by 0.04 eV on average (6% of the mean size, and at most 0.20 eV), and the change in the work of separation by 0.05 eV on average (5% of the mean size, and at most 0.39 eV). Harder searches on other potentials found a form over 0.05 eV lower, in the bulk or at the boundary, in none of 40 random cases, and on the faces in 1 of 40. This sort missed its lab check, of segregation energies in metals. Differences between guests' enthalpies in one metal were off by 0.43 eV, or 139% of their measured size. The median of three of our higher-energy boundaries stood for a polycrystal. Ours is the lowest site's energy at 0 K, while a measurement is made hot, and averages over many sites."], "members": [{"member": "Mo", "r²SCAN": -1.27, "PBEsol": -1.24, "RPBE": -1.17}, {"member": "W", "r²SCAN": -1.66, "PBEsol": -1.58, "RPBE": -1.5}], "agreement": {"margin": 0.05, "all methods": {"on_each_member's_sign": {"agree": 2, "disagree": 0}, "on_each_pair's_order": {"agree": 1, "disagree": 0}}, "PBEsol against r²SCAN": {"on_each_member's_sign": {"agree": 2, "disagree": 0}, "on_each_pair's_order": {"agree": 1, "disagree": 0}, "mean_difference": 0.055, "mean_absolute_difference_as_percent_of_the_mean_size": 3.8, "mean_absolute_difference_in_changes_between_members_as_percent_of_their_mean_size": 12.8}, "RPBE against r²SCAN": {"on_each_member's_sign": {"agree": 2, "disagree": 0}, "on_each_pair's_order": {"agree": 1, "disagree": 0}, "mean_difference": 0.13, "mean_absolute_difference_as_percent_of_the_mean_size": 8.9, "mean_absolute_difference_in_changes_between_members_as_percent_of_their_mean_size": 15.4}}}, {"quantity": "change in the ideal work of separation, in eV for each guest, when the boundary is parted into two free faces, with the guest in its lowest form on or just under either face", "methods_and_checks": ["r²SCAN relaxations, from a learned potential's search, with the other methods as single points on those structures, scaled to their own lattices. They're at 0 K, with one guest in a small periodic cell. In our tests on 14 cases in metals, twice the area moved the lowest segregation energy by 0.04 eV on average (6% of the mean size, and at most 0.20 eV), and the change in the work of separation by 0.05 eV on average (5% of the mean size, and at most 0.39 eV). Harder searches on other potentials found a form over 0.05 eV lower, in the bulk or at the boundary, in none of 40 random cases, and on the faces in 1 of 40. This sort passed its lab check, of the sign of a guest's effect on cohesion in metals. Most of those measurements are loose, and the size of the change is unchecked."], "members": [{"member": "Mo", "r²SCAN": -0.45, "PBEsol": -0.37, "RPBE": -0.32}, {"member": "W", "r²SCAN": -0.9, "PBEsol": -0.81, "RPBE": -0.77}], "agreement": {"margin": 0.05, "all methods": {"on_each_member's_sign": {"agree": 2, "disagree": 0}, "on_each_pair's_order": {"agree": 1, "disagree": 0}}, "PBEsol against r²SCAN": {"on_each_member's_sign": {"agree": 2, "disagree": 0}, "on_each_pair's_order": {"agree": 1, "disagree": 0}, "mean_difference": 0.085, "mean_absolute_difference_as_percent_of_the_mean_size": 12.6, "mean_absolute_difference_in_changes_between_members_as_percent_of_their_mean_size": 2.2}, "RPBE against r²SCAN": {"on_each_member's_sign": {"agree": 2, "disagree": 0}, "on_each_pair's_order": {"agree": 1, "disagree": 0}, "mean_difference": 0.13, "mean_absolute_difference_as_percent_of_the_mean_size": 19.3, "mean_absolute_difference_in_changes_between_members_as_percent_of_their_mean_size": 0.0}}}]}